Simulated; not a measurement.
{"formula": "PdPt3Si4", "space_group": "Pm", "property": "orbital make-up of the electronic states", "method": {"name": "r²SCAN, with Löwdin's projections of the states", "program": "our DFT code", "known_error": "In our tests on 61 crystals, our DFT code and VASP agreed within 0.05 eV on a centre and 1 point on a share nine times in ten, but another choice of orbitals often changes a share by 10 to 60% of itself, and typically moves a centre by 0.1 eV, or by 0.3 for an early metal's d and 0.7 for a metal's p."}, "notes": ["Our DFT code projects the states on free atoms' orbitals, made orthogonal by Löwdin's method, and our own script averages over energy, so counts and shares are approximate.", "A shell's centre is the mean energy of the middle 80% of its filled states, over all its element's atoms, and its marks are the means around their 10% and 90% points. Its count includes its share of the bonds, so a formally empty shell has one too.", "Energies are from the Fermi level, and states are counted down to −12 eV, or −17 for Si 3p. A shell may have gaps between its marks, so its centre is a mean and needn't be a level. Weight in a distant band can pull a mark far out, and the centre too.", "Densities of states are of both spins, and are converged to about 5%, except beside narrow peaks and in dips. Those at the Fermi level are averaged over about 0.1 eV, so beside a steep edge they take in its tail.", "The rest of the states lies in shells that aren't named, such as most elements' outer s, or in no orbital, as between the atoms. Most metals' empty p shells aren't projected on, so their neighbours' counts and shares take in part of that weight.", "These states are calculated without spin–orbit coupling, which would split Pt 5d."], "structure": {"cell": {"a": 5.596, "b": 3.58, "c": 5.991, "beta": 89.94}, "sites": [["Pd", "1a", 0, 0, 0], ["Pt", "1a", 0.5002, 0, 0.1085], ["Pt", "1b", 0.494, 0.5, 0.4984], ["Pt", "1b", 0.9927, 0.5, 0.6158], ["Si", "1a", 0.3171, 0, 0.724], ["Si", "1a", 0.8183, 0, 0.3866], ["Si", "1b", 0.1781, 0.5, 0.2259], ["Si", "1b", 0.6722, 0.5, 0.8857]], "relaxed_in": "r²SCAN", "starting_structure": "a guess, made by putting other elements into another crystal's structure, and relaxing or resizing it with learned potentials"}, "values": {"filled_shells": {"Pd 4d": {"electrons_per_atom": 9.2, "centre_eV": -4.79, "lower_mark_eV": -7.0, "upper_mark_eV": -2.8}, "Pt 5d": {"electrons_per_atom": 8.9, "centre_eV": -5.09, "lower_mark_eV": -7.6, "upper_mark_eV": -2.8}, "Si 3p": {"electrons_per_atom": 2.7, "centre_eV": -5.11, "lower_mark_eV": -9.0, "upper_mark_eV": -1.5}}, "states_at_the_fermi_level_per_eV_per_atom": 0.23, "mean_states_per_eV_per_atom_in_ranges_from_the_fermi_level": {"−1.5 to 0 eV": 0.21, "−0.3 to 0 eV": 0.21, "0 to 0.3 eV": 0.26, "0 to 1.5 eV": 0.33}, "shares_at_the_fermi_level_percent": {"Si 3p": 40, "Pt 5d": 30, "Pd 4d": 9, "the rest": 21}, "states_at_the_fermi_level_per_eV_per_atom_of_its_element": {"Pd 4d": 0.17, "Pt 5d": 0.18, "Si 3p": 0.19}}, "ground_state": {"method": "r²SCAN", "program": "our DFT code", "energy_above_hull_meV_per_atom": 0, "magnetic_order": "none"}, "notes_on_the_results": {"notes": ["Within 1.5 eV of the Fermi level the density of states, per eV and atom and averaged over about 0.1 eV, is highest (0.42) at the upper end of that range. Within 1.5 eV of the Fermi level it is lowest (0.17) at −1.35 eV."]}, "run_times": {"this_property": ["Our DFT code, r²SCAN single point with density of states (8 atoms, 420 k-points, 2,376-point k-mesh for the density of states): 45 s on 16 vCPUs (AMD EPYC)."]}}